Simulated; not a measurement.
{"reaction": "SnH(CH3)3 + SiH4 → SnH2(CH3)2 + SiH3CH3", "what": "Exchange of ligands in the gas: CH3 on Sn changes places with H on the Si of SiH4.", "about": "One reaction of two uncharged molecules in the gas. The first is a precursor for atomic layer or chemical vapour deposition, a fragment of one or the product of its earlier exchanges, and the other a co-reactant, etchant, by-product or radical that it may meet. Such reactions run where doses overlap, and are only analogues of those on a surface. The reaction was listed by rule, so the same pair may react faster in another way, and its molecules may never have been made. Each is taken as a monomer, though some, such as BH3 and many of Al's, dimerise. Formulas show which atoms are joined, and no multiple bonds.", "method": {"program": "PySCF 2.15.1, in Gaussian basis sets with density fitting. Elements beyond Kr have scalar-relativistic core potentials, and lighter ones no relativity.", "search": "The learned potential OrbMol-v2 searched each molecule's shapes, conformers and spins. It sought the path from random guesses with the bonds half made, and by drawing the free molecules together, and followed each saddle down on both sides. Isomers of one complex are taken to interconvert freely.", "structures": "The lowest few forms of each molecule and the lowest path's saddles were relaxed in ωB97X-D3(BJ), in def2-TZVP with def2-SVP on C and H. So were that path's intermediates, and the reactants' complex and the deepest one where the potential binds them by over 34 kJ/mol, in one whole spin. That functional also gave the harmonic vibrations (by finite differences), the dipoles, the Mayer bond orders and the Hirshfeld charges, whose free atoms are spherical, spin-restricted Hartree–Fock ones.", "energies": "Single points on those structures in def2-TZVPD, with no counterpoise correction. ωB97M-V is the main method, and each molecule has the spin that is lowest in it. Open shells are unrestricted, and so is a singlet saddle, pair's complex or molecule with a partly filled d shell, where ωB97X-D3(BJ) finds that lower. Those states were tested for stability only in that functional, from which the others start. The d⁰ molecules of Cr, Ru and Os were tested too, unless a doubt says otherwise, but are taken as open shells only where all four functionals prefer that by 8 kJ/mol or more, since exact exchange favours it. Other singlet molecules are restricted and untested. r²SCAN has no exact exchange, and usually puts barriers too low. Spin–orbit coupling is left out, but for the levels of free O, OH and halogen atoms, which are from separate first-order PBE0 runs in our DFT code.", "CCSD(T)": "On restricted Hartree–Fock orbitals with a frozen core, in def2-TZVPP, plus MP2's change on going to def2-QZVPP. It isn't extrapolated to a complete basis. Transition metals' outer s and p shells, and the d shells of Ga to Br and In to I, are correlated in these valence bases with no counterpoise correction, which overbinds their saddles and complexes (by up to 26 kJ/mol, or 39%, in a few tests in MP2).", "thermal_terms": "Ideal gases at 1 bar, of rigid rotors with unscaled harmonic vibrations, each in one conformer. The entropy of modes under about 100 cm⁻¹ is damped by Grimme's formula. All the methods share these terms.", "rates": "Transition-state theory from the free reactants over each saddle, with Eckart's tunnelling. That is in series with their meeting, as hard spheres 5 Å across, and with the products' parting, by detailed balance with such a meeting (or for a single product, with its falling apart at kT/h). They're forward rates, in the limit of high pressure, with any complex in a steady state. An error of 10 kJ/mol changes one eightfold at 300 °C. The shared entropies' error can be tenfold too, and isn't in the spread."}, "known_errors": ["Against measurements on small molecules, ωB97M-V missed three of our five marks. Its reaction enthalpies are off by 7 kJ/mol on average (8%) in 27 cases with no transition metal, which passed, and by 20 (24%) in 14 with one, which missed. Its 16 rates of abstraction are off threefold on average, which passed. Its 12 other rates are off twentyfold, and their changes between like cases by 106%, which missed. The worst are its only two of transition metals: Ti(NMe2)4 with NH3 is ten million times too slow, for no known reason, and Fe(CO)4 with H2, which changes spin, 20,000 times too fast. Its 20 activation energies are off by 7 kJ/mol (42%), which missed. In that order CCSD(T), which lacks that Ti case, is off by 6%, 16%, elevenfold, eightfold and 21%. Four more cases have no calculated rate. Nearly all the rates are of silanes and germanes, and none is of Mo, W, Ru, Rh or Ir, nor of an exchange between centres, a silylation, an addition to an oxo or a transfer of O.", "In 47 random cases with a rate, most of them small, a separate search from other random starts gave one over ten times higher in 1 (2%), by 300,000 times, and over ten times lower in 2.", "DFT refines only the potential's lowest saddle for a stage, unless that fails. "], "molecules": {"SnH(CH3)3": {"spin": "singlet", "reacting_bonds": ["Sn–C 2.13 Å, order 1.03"], "charges_e": ["Sn +0.47"], "dipole_D": 0.63, "symmetry_number": 3}, "SiH4": {"spin": "singlet", "reacting_bonds": ["Si–H 1.48 Å, order 0.96"], "charges_e": ["Si +0.29"], "dipole_D": 0.0, "symmetry_number": 12}, "SnH2(CH3)2": {"spin": "singlet", "reacting_bonds": ["Sn–H 1.71 Å, order 0.94"], "charges_e": ["Sn +0.43"], "dipole_D": 0.81, "symmetry_number": 2}, "SiH3CH3": {"spin": "singlet", "reacting_bonds": ["Si–C 1.87 Å, order 1.10"], "charges_e": ["Si +0.31"], "dipole_D": 0.83, "symmetry_number": 3}}, "reaction_enthalpy_at_298_K_kJ_mol": {"ωB97M-V": -17.5, "PW6B95-D3(BJ)": -17.2, "PBE0-D3(BJ)": -18.3, "r²SCAN-D4": -18.5, "CCSD(T)": -10.3, "range": "8.2 kJ/mol, 50% of their mean size", "signs": "agree"}, "of_which_zero_point_kJ_mol": 1.8, "reaction_entropy_at_298_K_J_mol_K": 11.0, "ωB97M-V_reaction_free_energy_at_1_bar_kJ_mol": {"100 °C": -21.9, "200 °C": -23.4, "300 °C": -25.0, "400 °C": -26.7}, "paths": [{"whole_spin": "singlet", "tries": 128, "path": "The lowest found. A lower one may exist.", "stages": [{"saddle_between": "the reactants' complex and the products' complex, by descents on the potential, whose saddle is like this one", "imaginary_mode_cm-1": "438i", "enthalpy_over_the_free_reactants_at_298_K_kJ_mol": {"ωB97M-V": 255.6, "PW6B95-D3(BJ)": 244.8, "PBE0-D3(BJ)": 241.4, "r²SCAN-D4": 242.7, "CCSD(T)": 259.5, "range": "18.1 kJ/mol, 7% of their mean size", "signs": "agree"}, "of_which_zero_point_kJ_mol": 5.9, "entropy_at_298_K_J_mol_K": -144.8, "parting": ["Sn–C 2.54 Å, order 0.38", "Si–H 1.58 Å, order 0.57"], "forming": ["Sn–H 1.92 Å, order 0.32", "Si–C 2.21 Å, order 0.59"], "other_bonds_between_the_two": ["Sn–Si 2.89 Å, order 0.30"], "charge_on_the_first_reactants_atoms_e": 0.11, "structure_Å": "Sn 0.00 0.00 0.00; C -1.94 1.59 -0.45; H -1.12 2.29 -0.20; H -2.57 2.16 -1.15; H -2.53 1.44 0.47; C 0.93 -1.93 0.21; H 0.25 -2.63 0.72; H 1.84 -1.83 0.81; H 1.19 -2.34 -0.78; C 1.26 1.20 -1.21; H 1.33 2.22 -0.78; H 0.82 1.28 -2.21; H 2.26 0.76 -1.27; H -0.43 0.48 1.58; Si -2.22 -0.10 -1.84; H -1.54 0.74 -2.88; H -2.42 -1.34 -2.71; H -3.62 0.03 -1.36; H -1.26 -1.04 -1.01"}]}], "rates": {"°C": [100, 200, 300, 400], "log10_rate_constant_cm3_per_molecule_and_s": {"ωB97M-V": [-49.7, -42.0, -36.9, -33.3], "PW6B95-D3(BJ)": [-48.2, -40.8, -35.9, -32.5], "PBE0-D3(BJ)": [-47.7, -40.4, -35.6, -32.2], "r²SCAN-D4": [-47.9, -40.5, -35.7, -32.3], "CCSD(T)": [-50.3, -42.4, -37.2, -33.6], "range": [2.6, 2.0, 1.6, 1.4]}, "ωB97M-V_log10_chance_per_collision": [-40.3, -32.7, -27.6, -24.1], "ωB97M-V_limited_at_300_°C_by": "a saddle", "ωB97M-V_tunnelling_factor_at_the_highest_saddle": [1.1, 1.1, 1.1, 1.0]}, "run_times": ["search over shapes, conformers and spins, with the learned potential OrbMol-v2, 4 runs (5 to 14 atoms): 13 to 28 s each on 4 vCPUs (AMD EPYC, Intel Xeon).", "ωB97X-D3(BJ) relaxations and vibrations, and single points in four functionals, in PySCF, 4 runs (5 to 14 atoms): 24 to 308 s each on 4 vCPUs (AMD EPYC).", "search for a reaction's path, with the learned potential OrbMol-v2, 2 runs (19 atoms): 522 to 735 s each on 16 vCPUs (AMD EPYC).", "ωB97X-D3(BJ) saddle search and vibrations, and single points in four functionals, in PySCF (19 atoms): 966 s on 8 vCPUs (AMD EPYC).", "CCSD(T) in a triple-zeta basis, and MP2 in that and a quadruple-zeta one, in PySCF, 2 runs (14 to 19 atoms): 773 to 2,303 s each on 16 vCPUs (AMD EPYC).", "CCSD(T) in a triple-zeta basis, and MP2 in that and a quadruple-zeta one, in PySCF, 2 runs (5 to 8 atoms): 38 to 39 s each on 4 vCPUs (AMD EPYC).", "CCSD(T) in a triple-zeta basis, and MP2 in that and a quadruple-zeta one, in PySCF (11 atoms): 235 s on 8 vCPUs (AMD EPYC)."]}